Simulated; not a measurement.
{"series": "Pairs of Cu on a site of Ga with a defect between the sites in zinc-blende GaAs, at the charge 0", "what_changes": "the partner", "about": "These values are gathered from the members' own records, and the series may have further members that aren't given here. A pair of members is compared in the methods that have both. The methods disagree on it if two put it in opposite orders, each by more than any stated margin, and it's otherwise too close to tell if one is within that margin. Signs are counted likewise. A percentage is null where the mean size is within the margin. Agreement between methods doesn't show that they're right.", "quantities": [{"quantity": "the relaxation volume, in Å³", "methods_and_checks": ["Plane-wave PAW DFT, from supercells' stresses, with each method on its own lattice. Against measurements, and as a share of their mean size, HSE06 missed the volumes of 12 dopants in Si, Ge, GaAs and diamond by 20% on average, the pressure shifts of 16 levels in Si, Ge, GaAs and InP by 19%, and the traceless dipoles of 6 defects in Si and diamond by 26%, with every clear sign right. Most of those levels' shifts are largely the band's own. No other host was checked, and so no oxide or nitride."], "members": [{"member": "an interstitial H", "HSE06": 6.2, "DD-r²SCAN": 5.5, "r²SCAN": 5.1}, {"member": "an interstitial Li", "HSE06": 1.5, "DD-r²SCAN": 1.3, "r²SCAN": 1.1}], "agreement": {"margin": 0.7, "all methods": {"on_each_member's_sign": {"agree": 2, "disagree": 0}, "on_each_pair's_order": {"agree": 1, "disagree": 0}}, "DD-r²SCAN against HSE06": {"on_each_member's_sign": {"agree": 2, "disagree": 0}, "on_each_pair's_order": {"agree": 1, "disagree": 0}, "mean_difference": -0.45, "mean_absolute_difference_as_percent_of_the_mean_size": 11.7, "mean_absolute_difference_in_changes_between_members_as_percent_of_their_mean_size": 10.6}, "r²SCAN against HSE06": {"on_each_member's_sign": {"agree": 2, "disagree": 0}, "on_each_pair's_order": {"agree": 1, "disagree": 0}, "mean_difference": -0.75, "mean_absolute_difference_as_percent_of_the_mean_size": 19.5, "mean_absolute_difference_in_changes_between_members_as_percent_of_their_mean_size": 14.9}}}]}